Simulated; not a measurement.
{"material": "Fm-3m Ir(110) on Pmc2₁ InGaN₂(100) [wurtzite (11-20)]", "family": "metals on semiconductors and insulators", "design": {"substrate": "InGaN2", "film": "Ir", "fit": 1}, "method": "One abrupt interface between two stoichiometric slabs in vacuum, at 0 K, with the film strained to the substrate. Indices are on the axes of each space group's standard setting. Each crystal was relaxed beforehand in r²SCAN+rVV10 in VASP. The learned potential PET-MAD ranked its faces and endings, and with D3 chose the arrangement, and but for magnetic metals and some other magnets set the film's thinning and inner displacements and each slab's far face, which DFT holds as they are. r²SCAN+rVV10 in our DFT code (PAW, 480 eV, dipole correction) relaxed up to 6 Å on each side of the interface, and the same atoms of each slab alone, for up to three pairs of endings. The values are those of the pair with the highest work of separation less the cost of its two cuts, which is the potential's less what the bare slabs gain in DFT. Band edges are those of the unstrained bulk crystals in HSE06, plus any spin–orbit shift from r²SCAN in VASP, lined up by the atoms' potentials in each slab's middle, and followed to the interface along any field there.", "check_against_measurements": {"summary": "The barriers were compared with published measurements on 249 pairs, whatever face was measured and with a pair's two barriers related by its measured gap, and were 0.45 eV off for electrons and 0.53 for holes (root mean square), with the largest misses on wide gaps. Their differences between two substrates under one metal beat predicting none, though for electrons only narrowly without the gaps of over 5 eV, but those between two metals on one substrate didn't: they were 0.44 eV off against 0.38, though 70% of those measured at 0.2 eV or more had the right sign. The works were compared with those of 62 pairs, mostly from liquid drops on ceramics or glass and then raised by 28% (the median by which the solid metals' calculated surface energies exceed their liquids' measured surface tensions), and were 0.76 J/m² too high on average, most of all on nitrides, SiC and diamond, and their differences were worse than predicting none (1.04 against 0.54 J/m²). The dipole is unchecked. Where two metals' barriers were calculated to differ by 0.65 eV or more, the measured difference was typically a third of that, so a ranking of metals is the calculation's, and may not hold in real contacts. The 25 electron barriers that were calculated at 0.6 eV or less, with 1.5 eV or more for holes, were 0.5 eV too low on average. About a fifth of the library was added after this comparison: most of its magnets, ordered alloys and semimetals, every crystal of over 24 atoms, and those with Pr, Nd or a noble gas. Eleven electron barriers with those metals, seven of them Cr's, were then 0.77 eV off, or 0.43 without Cr on BN, which was 2.2 eV too low. Three more were stopped unfinished.", "properties": {"electron barrier": {"bar": "missed, with an error in a change of substrate of 0.63 eV, against a bar of 0.40 and 1.31 for predicting no change", "least_change_taken_as_resolved": "0.65 eV"}, "hole barrier": {"bar": "missed, with an error in a change of substrate of 0.80 eV, against a bar of 0.40 and 1.71 for predicting no change", "least_change_taken_as_resolved": "0.8 eV"}}, "failed": {"a barrier's change between two metals on one substrate": "an error of 0.44 eV, against a bar of 0.40 and 0.38 for predicting no change", "work of separation": "an error in a change of 1.04 J/m², against a bar of 0.45 and 0.54 for predicting no change"}}, "known_limit": "Against measurements of liquid metals on crystals with a gap, this method's works of separation did worse than predicting no change. They are those of ideal, clean faces, and can be many times the measured ones, above all on diamond, SiC and nitrides.", "warnings": ["Under this face, InGaN₂'s ordered cell has planes with unlike shares of In and Ga, where a random alloy's are alike. So its bare levels and the values belong to this ordering and ending, and needn't be the alloy's.", "InGaN₂ is a small ordered cell, which stands for a crystal whose mixed atoms are usually disordered. Its gap and band edges may differ from a random one's by a few tenths of an eV.", "Nothing tests how far the two crystals would react in time, or whether this interface could be grown. Other faces, endings or oxygen contents can give very different values."], "caution": "Some of these results are doubtful; see the notes after them.", "substrate": {"formula": "InGaN2", "space_group": "Pmc2_1", "lattice_lengths_A": [3.341, 5.848, 5.45], "face": "(100)", "cells_in_the_ending": 1, "outer_planes_before_relaxing": "In₂N₂, Ga₂N₂ at 1.7 Å", "on_the_relaxed_bare_face": "each element's outermost atom lies at a depth of 0.0 Å for N, 0.1 Å for In and 1.6 Å for Ga", "hse06_gap_eV": 1.59, "r2scan_rvv10_gap_without_spin_orbit_coupling_eV": 0.82, "spin_orbit_coupling_included": true, "bare_ionisation_energy_eV": 5.53, "bare_electron_affinity_eV": 3.94}, "film": {"formula": "Ir", "space_group": "Fm-3m", "lattice_lengths_A": [3.833, 3.833, 3.833], "face": "(110)", "cells_in_the_ending": 1, "outer_planes_before_relaxing": "Ir, Ir at 1.4 Å, Ir at 2.7 Å", "note": "The lattice lengths are the unstrained crystal's, and the bare levels the strained film's.", "bare_work_function_eV": 5.02}, "fit": "6 cells of Ir(110) on 2 of InGaN₂(100), with [1-10] along [001], in 63.7 Å² and 166 atoms; the film is strained by +1.7% and +0.5% in the plane and −0.4% along its normal", "values": {"electron_barrier_eV": 0.12, "hole_barrier_eV": 1.47, "work_of_separation_J_per_m2": 2.92, "shortest_distance_across_A": 1.94, "interface_dipole_eV": 0.96}, "standard_errors": {"electron_barrier_eV": 0.21, "hole_barrier_eV": 0.21, "interface_dipole_eV": 0.58, "shortest_distance_across_A": 0.06}, "definitions": {"electron_barrier_eV": "The substrate's conduction edge less the Fermi level.", "hole_barrier_eV": "The Fermi level less the substrate's valence edge.", "work_of_separation_J_per_m2": "The energy to part the interface into two relaxed slabs, with the film still strained.", "shortest_distance_across_A": "The shortest distance between an atom of the substrate and one of the film.", "interface_dipole_eV": "How far joining raises the film's levels against the substrate's, from where a common vacuum level puts them.", "standard_errors": "Rough allowances for tied endings, a field in a slab, charge in r²SCAN's bands or a semimetal's gap on the k-mesh. They aren't statistical, and leave out the method's own error."}, "search": ["the learned potential PET-MAD, with D3's dispersion, relaxed 32 placings of 2 pairs of endings, and has a work of separation of 2.68 J/m² for this one", "InGaN₂ ends, before relaxing and in one cell of its face, in In₂N₂, Ga₂N₂ at 1.7 Å", "InGaN₂'s indices are on its ordered cell's axes, and its (100) is the (11-20) face of its parent wurtzite"], "other_endings": ["in the same DFT with InGaN₂ ending in Ga₂N₂, In₂N₂ at 1.7 Å, which ranks 0.01 J/m² behind: electron barrier 0.02 eV, hole barrier 1.57 eV, dipole −0.12 eV and work of separation 2.92 J/m², with a bare ionisation energy of 6.71 eV for InGaN₂ and Ir–N nearest across (its joined cell's furthest atom, of Ga, moved 0.24 Å; less sure, for charge in r²SCAN's own bands)", "another pair of endings ties with the first, in this ranking or in the potential's alone, so its values could have come first"], "bonding": "shortest distance across 1.94 Å (Ir–N, the film's atom first); contacts within 1.17 times their covalent radii and 0.7 Å of both atoms' shortest: Ir–N 6.3 per nm² at 1.94–2.16 Å, Ir–In 12.6 per nm² at 2.54–3.03 Å", "structure": {"cell_A": [[5.45, 0.0, 0.0], [0.0, 11.697, 0.0], [0.0, 0.0, 48.0]], "symbols": "Ga Ga N N In In N N Ga Ga N N In In N N Ga Ga N N In In N N Ga Ga N N In In N N Ga Ga N N In In N N Ga Ga N N In In N N Ga Ga N N In In N N Ga Ga N N In In N N Ga Ga N N In In N N Ga Ga N N In In N N Ga Ga N N In In N N Ga Ga N N In In N N Ga Ga N N In In N N Ga Ga N N In In N N Ir Ir Ir Ir Ir Ir Ir Ir Ir Ir Ir Ir Ir Ir Ir Ir Ir Ir Ir Ir Ir Ir Ir Ir Ir Ir Ir Ir Ir Ir Ir Ir Ir Ir Ir Ir Ir Ir Ir Ir Ir Ir Ir Ir Ir Ir Ir Ir Ir Ir Ir Ir Ir Ir", "substrate_atoms": 112, "positions_from_the_learned_potential_A": [[2.82, 3.64, 7.17], [0.09, 2.21, 7.18], [4.62, 3.78, 6.85], [1.89, 2.07, 6.85], [5.43, 4.88, 8.49], [2.7, 0.97, 8.49], [2.15, 4.76, 8.59], [4.87, 1.09, 8.59], [2.74, 3.85, 10.26], [0.01, 2.0, 10.27], [4.68, 3.78, 10.21], [1.96, 2.07, 10.21], [0.0, 4.84, 11.9], [2.73, 1.01, 11.9], [2.17, 4.77, 11.9], [4.9, 1.08, 11.9], [2.73, 3.86, 13.57], [0.01, 1.99, 13.57], [4.68, 3.76, 13.57], [1.95, 2.09, 13.57], [0.0, 4.84, 15.24], [2.73, 1.01, 15.24], [2.17, 4.77, 15.24], [4.9, 1.08, 15.24], [2.73, 3.86, 16.91], [0.01, 1.99, 16.91], [4.68, 3.76, 16.91], [1.95, 2.09, 16.91], [0.0, 4.84, 18.58], [2.73, 1.01, 18.58], [2.17, 4.77, 18.58], [4.9, 1.08, 18.58], [2.73, 3.86, 20.25], [0.01, 1.99, 20.25], [4.68, 3.76, 20.25], [1.95, 2.09, 20.25], [0.0, 4.84, 21.92], [2.73, 1.01, 21.92], [2.17, 4.77, 21.92], [4.9, 1.08, 21.92], [2.73, 3.86, 23.59], [0.01, 1.99, 23.59], [4.68, 3.76, 23.59], [1.95, 2.09, 23.59], [0.0, 4.8, 25.24], [2.73, 1.01, 25.3], [2.16, 4.81, 25.21], [4.9, 1.08, 25.29], [2.72, 3.89, 26.81], [0.01, 1.94, 26.99], [4.65, 3.72, 26.91], [1.93, 2.12, 26.94], [5.42, 4.92, 28.5], [2.76, 1.84, 28.88], [2.13, 4.74, 28.46], [4.81, 1.1, 28.69], [2.82, 9.48, 7.17], [0.09, 8.06, 7.18], [4.62, 9.63, 6.85], [1.89, 7.91, 6.85], [5.43, 10.72, 8.49], [2.7, 6.82, 8.49], [2.15, 10.61, 8.59], [4.87, 6.94, 8.59], [2.74, 9.7, 10.26], [0.01, 7.85, 10.27], [4.68, 9.63, 10.21], [1.96, 7.92, 10.21], [0.0, 10.69, 11.9], [2.73, 6.86, 11.9], [2.17, 10.62, 11.9], [4.9, 6.93, 11.9], [2.73, 9.71, 13.57], [0.01, 7.84, 13.57], [4.68, 9.61, 13.57], [1.95, 7.93, 13.57], [0.0, 10.69, 15.24], [2.73, 6.86, 15.24], [2.17, 10.62, 15.24], [4.9, 6.93, 15.24], [2.73, 9.71, 16.91], [0.01, 7.84, 16.91], [4.68, 9.61, 16.91], [1.95, 7.93, 16.91], [0.0, 10.69, 18.58], [2.73, 6.86, 18.58], [2.17, 10.62, 18.58], [4.9, 6.93, 18.58], [2.73, 9.71, 20.25], [0.01, 7.84, 20.25], [4.68, 9.61, 20.25], [1.95, 7.93, 20.25], [0.0, 10.69, 21.92], [2.73, 6.86, 21.92], [2.17, 10.62, 21.92], [4.9, 6.93, 21.92], [2.73, 9.71, 23.59], [0.01, 7.84, 23.59], [4.68, 9.61, 23.59], [1.95, 7.93, 23.59], [5.45, 10.7, 25.29], [2.73, 6.88, 25.24], [2.17, 10.63, 25.28], [4.89, 6.88, 25.21], [2.72, 9.76, 26.95], [5.44, 7.81, 26.8], [4.64, 9.58, 26.91], [1.92, 7.98, 26.9], [5.43, 9.9, 28.84], [2.69, 6.8, 28.51], [2.06, 10.6, 28.64], [4.86, 6.98, 28.46], [4.82, 7.82, 41.15], [0.73, 5.87, 39.98], [4.81, 7.82, 38.58], [0.73, 5.87, 37.21], [4.81, 7.82, 35.89], [0.74, 5.87, 34.54], [4.81, 7.81, 33.12], [0.71, 5.86, 31.78], [4.84, 7.81, 30.42], [4.82, 3.92, 41.15], [0.73, 1.97, 39.98], [4.81, 3.92, 38.58], [0.73, 1.97, 37.21], [4.81, 3.92, 35.89], [0.74, 1.96, 34.55], [4.82, 3.91, 33.27], [0.76, 1.98, 31.83], [4.75, 3.86, 30.72], [4.82, 0.02, 41.15], [0.73, 9.77, 39.98], [4.81, 0.02, 38.58], [0.73, 9.77, 37.21], [4.81, 0.02, 35.89], [0.72, 9.78, 34.55], [4.81, 0.08, 33.14], [0.66, 9.8, 31.84], [4.88, 0.21, 30.41], [2.09, 7.82, 41.15], [3.45, 5.87, 39.98], [2.09, 7.82, 38.58], [3.45, 5.87, 37.21], [2.09, 7.82, 35.89], [3.46, 5.87, 34.54], [2.1, 7.83, 33.27], [3.44, 5.88, 31.79], [2.04, 7.89, 30.72], [2.09, 3.92, 41.15], [3.45, 1.97, 39.98], [2.09, 3.92, 38.58], [3.45, 1.97, 37.21], [2.09, 3.92, 35.89], [3.44, 1.96, 34.55], [2.08, 3.94, 33.12], [3.37, 1.94, 31.84], [2.11, 3.92, 30.43], [2.09, 0.02, 41.15], [3.45, 9.77, 39.98], [2.09, 0.02, 38.58], [3.45, 9.77, 37.21], [2.09, 0.02, 35.89], [3.46, 9.78, 34.55], [2.08, 11.68, 33.13], [3.5, 9.78, 31.81], [2.16, 11.45, 30.34]], "relaxed_positions_A": [[2.82, 3.64, 7.17], [0.09, 2.21, 7.18], [4.62, 3.78, 6.85], [1.89, 2.07, 6.85], [5.43, 4.88, 8.49], [2.7, 0.97, 8.49], [2.15, 4.76, 8.59], [4.87, 1.09, 8.59], [2.74, 3.85, 10.26], [0.01, 2.0, 10.27], [4.68, 3.78, 10.21], [1.96, 2.07, 10.21], [0.0, 4.84, 11.9], [2.73, 1.01, 11.9], [2.17, 4.77, 11.9], [4.9, 1.08, 11.9], [2.73, 3.86, 13.57], [0.01, 1.99, 13.57], [4.68, 3.76, 13.57], [1.95, 2.09, 13.57], [0.0, 4.84, 15.24], [2.73, 1.01, 15.24], [2.17, 4.77, 15.24], [4.9, 1.08, 15.24], [2.73, 3.86, 16.91], [0.01, 1.99, 16.91], [4.68, 3.76, 16.91], [1.95, 2.09, 16.91], [0.0, 4.84, 18.58], [2.73, 1.01, 18.58], [2.17, 4.77, 18.58], [4.9, 1.08, 18.58], [2.73, 3.86, 20.25], [0.01, 1.99, 20.25], [4.68, 3.76, 20.25], [1.95, 2.09, 20.25], [0.0, 4.84, 21.92], [2.73, 1.01, 21.92], [2.17, 4.77, 21.92], [4.9, 1.08, 21.92], [2.73, 3.86, 23.59], [0.01, 1.99, 23.59], [4.68, 3.76, 23.59], [1.95, 2.09, 23.59], [0.0, 4.8, 25.26], [2.73, 1.01, 25.31], [2.16, 4.82, 25.21], [4.9, 1.08, 25.28], [2.72, 3.88, 26.81], [0.02, 1.92, 26.98], [4.65, 3.7, 26.91], [1.94, 2.11, 26.94], [5.43, 4.94, 28.49], [2.79, 1.85, 28.88], [2.12, 4.73, 28.43], [4.8, 1.05, 28.66], [2.82, 9.48, 7.17], [0.09, 8.06, 7.18], [4.62, 9.63, 6.85], [1.89, 7.91, 6.85], [5.43, 10.72, 8.49], [2.7, 6.82, 8.49], [2.15, 10.61, 8.59], [4.87, 6.94, 8.59], [2.74, 9.7, 10.26], [0.01, 7.85, 10.27], [4.68, 9.63, 10.21], [1.96, 7.92, 10.21], [0.0, 10.69, 11.9], [2.73, 6.86, 11.9], [2.17, 10.62, 11.9], [4.9, 6.93, 11.9], [2.73, 9.71, 13.57], [0.01, 7.84, 13.57], [4.68, 9.61, 13.57], [1.95, 7.93, 13.57], [0.0, 10.69, 15.24], [2.73, 6.86, 15.24], [2.17, 10.62, 15.24], [4.9, 6.93, 15.24], [2.73, 9.71, 16.91], [0.01, 7.84, 16.91], [4.68, 9.61, 16.91], [1.95, 7.93, 16.91], [0.0, 10.69, 18.58], [2.73, 6.86, 18.58], [2.17, 10.62, 18.58], [4.9, 6.93, 18.58], [2.73, 9.71, 20.25], [0.01, 7.84, 20.25], [4.68, 9.61, 20.25], [1.95, 7.93, 20.25], [0.0, 10.69, 21.92], [2.73, 6.86, 21.92], [2.17, 10.62, 21.92], [4.9, 6.93, 21.92], [2.73, 9.71, 23.59], [0.01, 7.84, 23.59], [4.68, 9.61, 23.59], [1.95, 7.93, 23.59], [5.46, 10.7, 25.3], [2.73, 6.9, 25.26], [2.18, 10.63, 25.28], [4.89, 6.88, 25.21], [2.74, 9.78, 26.98], [5.44, 7.83, 26.81], [4.66, 9.6, 26.93], [1.92, 8.01, 26.9], [5.5, 9.87, 28.87], [2.71, 6.77, 28.49], [2.07, 10.65, 28.66], [4.84, 6.98, 28.44], [4.78, 7.81, 41.11], [0.7, 5.86, 39.94], [4.78, 7.81, 38.54], [0.69, 5.86, 37.17], [4.78, 7.81, 35.86], [0.69, 5.86, 34.49], [4.76, 7.8, 33.11], [0.69, 5.85, 31.75], [4.81, 7.82, 30.43], [4.78, 3.91, 41.11], [0.7, 1.96, 39.94], [4.78, 3.91, 38.54], [0.69, 1.96, 37.17], [4.78, 3.91, 35.86], [0.7, 1.95, 34.49], [4.78, 3.91, 33.22], [0.74, 1.96, 31.79], [4.74, 3.84, 30.67], [4.78, 0.01, 41.11], [0.7, 9.76, 39.94], [4.78, 0.01, 38.54], [0.69, 9.76, 37.17], [4.78, 0.01, 35.86], [0.68, 9.77, 34.51], [4.78, 0.04, 33.11], [0.65, 9.77, 31.84], [4.81, 0.18, 30.4], [2.06, 7.81, 41.11], [3.42, 5.86, 39.94], [2.06, 7.81, 38.54], [3.42, 5.86, 37.17], [2.05, 7.81, 35.86], [3.42, 5.87, 34.49], [2.05, 7.82, 33.22], [3.41, 5.87, 31.75], [2.02, 7.89, 30.67], [2.06, 3.91, 41.11], [3.42, 1.96, 39.94], [2.06, 3.91, 38.54], [3.42, 1.96, 37.17], [2.05, 3.91, 35.86], [3.41, 1.95, 34.5], [2.04, 3.93, 33.11], [3.37, 1.95, 31.84], [2.08, 3.91, 30.43], [2.06, 0.01, 41.11], [3.42, 9.76, 39.94], [2.06, 0.01, 38.54], [3.42, 9.76, 37.17], [2.05, 0.01, 35.86], [3.42, 9.77, 34.49], [2.06, 11.68, 33.11], [3.46, 9.77, 31.79], [2.09, 11.53, 30.39]], "largest_force_eV_per_A": 0.041}, "notes_on_the_results": {"warnings": ["The Fermi level has reached r²SCAN's own conduction band, whose carriers hold it back, so the barriers are less sure. The edges are read just behind the relaxed atoms."]}, "run_times": ["structure search with the learned potential PET-MAD and D3 (166 atoms): 392 s on 16 vCPUs (AMD EPYC).", "r²SCAN+rVV10 potentials and edges of a bulk crystal in our DFT code (8 atoms): 4 s on 16 vCPUs (AMD EPYC).", "HSE06 band edges of a bulk crystal in our DFT code (8 atoms): 22 s on 16 vCPUs (AMD EPYC).", "r²SCAN+rVV10 relaxation of a slab in our DFT code, 5 runs (54 to 166 atoms): 47 to 722 s each on 16 vCPUs (AMD EPYC).", "r²SCAN+rVV10 single point of a slab in our DFT code, 2 runs (166 atoms): 223 to 426 s each on 60 vCPUs (AMD EPYC).", "r²SCAN+rVV10 single point of a slab in our DFT code, 3 runs (54 to 112 atoms): 51 to 134 s each on 16 vCPUs (AMD EPYC)."]}